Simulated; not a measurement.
{"formula": "LuHPo", "space_group": "P-6m2", "property": "band gap", "method": {"name": "HSE06, without phonons or spin–orbit coupling, but for the values that name the coupling", "program": "dft", "known_error": "We have no test against measurement on compounds of Po or At, and in our tests on 56 of Tl, Pb or Bi, HSE06 without spin–orbit coupling missed the measured gap by 0.5 eV on average, and was usually too wide."}, "notes": ["HSE06's band edges were sought on its k-mesh, at points where the ground state's bands lie at or near their edges, and where its own levels pointed to a narrower gap. So a place that symmetry doesn't fix is usually taken from those bands, and is only rough.", "The change that spin–orbit coupling makes to the gap is from HSE06 made self-consistent with it.", "In our tests on 16 gaps under 4 eV, HSE06 with the coupling was 0.2 eV narrower than measured on average, and it can be 1 eV narrower in an ionic crystal.", "Coordinates of k are in the reciprocal axes of the conventional cell.", "The remaining notes are on the crystal's structure and ground state.", "Nearly all the compounds of Po from which the hull is built are copies of like elements' compounds, so a missing competing phase is likelier than usual."], "structure": {"cell": {"a": 3.985, "c": 4.285}, "sites": [["Lu", "1a", 0, 0, 0], ["H", "1c", "1/3", "2/3", 0], ["Po", "1f", "2/3", "1/3", 0.5]], "relaxed_in": "r²SCAN", "starting_structure": "a guess, made by putting other elements into another crystal's structure, with its cell estimated from like compounds, by learned potentials and a fit to DFT's volumes"}, "values": {"band_gap_eV": 1.82, "gap_type": "indirect", "valence_top_at": "A", "conduction_bottom_at": "near k = (0.3, 0, 0)", "least_direct_gap_eV": 2.24, "least_direct_gap_at": "A", "band_gap_with_spin_orbit_eV": 1.27, "least_direct_gap_with_spin_orbit_eV": 1.55}, "ground_state": {"method": "r²SCAN", "program": "dft", "energy_above_hull_meV_per_atom": 39, "band_gap_eV": 1.62, "band_gap_with_spin_orbit_eV": 1.17, "magnetic_order": "none"}, "run_times": {"this_property": ["HSE06 single point with band energies, 2 runs (3 atoms): 9 s (100 k-points, bands at 3 k-points) and 10 s (6×6×6 k-mesh, bands at 1 k-point) on 16 vCPUs (AMD EPYC).", "HSE06+SOC single point with band energies (3 atoms, 100 k-points, bands at 3 k-points): 58 s on 16 vCPUs (AMD EPYC).", "Together these used 21 vCPU-minutes."]}}